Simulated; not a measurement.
{"formula": "KLi(NH2)2", "space_group": "Pnma", "property": "band gap", "method": {"name": "HSE06, without phonons or spin–orbit coupling, but for the values that name the coupling", "program": "dft", "known_error": "In our tests on crystals other than halides to which it gave 4 to 6 eV, HSE06 missed 14 measured band gaps by 0.4 eV on average, nearly always too narrow, and 28 edges of absorption by as much, either way."}, "structure": {"cell": {"a": 7.202, "b": 3.671, "c": 11.393}, "sites": [["K", "4c", 0.1287, 0.25, 0.2328], ["Li", "4c", 0.3776, 0.25, 0.5008], ["N", "4c", 0.123, 0.25, 0.9072], ["N", "4c", 0.1462, 0.25, 0.6168], ["H", "4c", 0.1254, 0.25, 0.8173], ["H", "4c", 0.261, 0.25, 0.9283], ["H", "8d", 0.0787, 0.0357, 0.5782]], "relaxed_in": "r²SCAN+rVV10", "starting_structure": "a guess, made by putting other elements into another crystal's structure, and relaxing or resizing it with learned potentials"}, "values": {"band_gap_eV": 4.14, "gap_type": "direct", "valence_top_at": "Γ", "conduction_bottom_at": "Γ", "least_direct_gap_eV": 4.14, "band_gap_with_spin_orbit_eV": 4.14}, "ground_state": {"method": "r²SCAN+rVV10", "program": "dft", "energy_above_hull_meV_per_atom": 0, "band_gap_eV": 3.19, "magnetic_order": "none"}, "notes_on_the_results": {"notes": ["Spin–orbit coupling doesn't change the gap in r²SCAN on this structure, and so is taken not to change HSE06's."]}, "run_times": {"this_property": ["HSE06 single point with band energies (32 atoms, 20 k-points, bands at 6 k-points): 15 s on 16 vCPUs (AMD EPYC).", "r²SCAN single point (32 atoms, 36 k-points): 15 s on 4 vCPUs (Intel Xeon).", "r²SCAN single point (32 atoms, 120 k-points): 8 s on 16 vCPUs (AMD EPYC).", "r²SCAN single point with band energies (32 atoms, 36 k-points, bands at 72 k-points): 5 s on 16 vCPUs (AMD EPYC).", "r²SCAN single point with band energies (32 atoms, 36 k-points, bands at 4 k-points): 9 s on 4 vCPUs (Intel Xeon).", "r²SCAN+SOC single point with band energies (32 atoms, 36 k-points, with a search for the band edges over many further k-points): 12 s on 16 vCPUs (AMD EPYC).", "Together these used 12 vCPU-minutes.", "Of these, the runs added for a study of the band edges with spin–orbit coupling (methods run: r²SCAN, r²SCAN+SOC) used 8.3 vCPU-minutes.", "A calculation may also rest on runs that weren't added for it."]}}